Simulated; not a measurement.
{"material": "amorphous Ge₃₂S₆₈", "family": "chalcogenide glasses", "design": {"Ge": 32, "As": 0, "Sb": 0, "Si": 0, "Ga": 0, "chalcogens": {"S": 100}}, "nominal_atomic_percent": {"Ge": 32, "S": 68.0}, "method": "One small cell of this glass, which a learned potential quenched from the melt. r²SCAN-D3 in the DFT code relaxed the atoms without spin, in a cell whose volume the potential had set, and HSE06 was run on the result. A gap lies between a cell's highest filled and lowest empty levels at Γ. The gap without tail states leaves about four orbitals per hundred atoms out of each band. The formation energy is from the elements' crystals, with no correction. The quench is many orders of magnitude faster than any real melt's, and the glass has no hydrogen or pores, so a deposited film may be denser or lighter. This composition may crystallise or unmix when it is really melted. In tests r²SCAN-D3 lowered the potential's resting cells by 20 to 75 meV/atom, so the potential's structures are approximate.", "check_against_measurements": "None of these values has been checked against measurements.", "atoms_in_the_cell": {"Ge": 26, "S": 55}, "shows_crystalline_order": false, "formation_energy_ev_per_atom": -0.266, "r2scan_gap_ev": 0.744, "r2scan_gap_without_tail_states_ev": 2.27, "hse06_gap_ev": 1.302, "hse06_gap_without_tail_states_ev": 2.958, "relaxation": {"converged": true, "steps": 13, "energy_change_ev": -1.23, "largest_force_left_ev_per_angstrom": 0.048}, "structure_from_the_learned_potential": {"cubic_cell_side_angstrom": 13.646, "positions_angstrom": {"Ge": [[10.98, 9.925, 6.063], [3.586, 9.57, 2.997], [9.075, 7.157, 11.033], [6.68, 5.012, 6.501], [8.267, 1.106, 11.634], [1.735, 12.27, 11.294], [3.366, 4.324, 13.401], [3.573, 9.586, 5.982], [10.504, 0.973, 9.093], [9.881, 5.155, 4.168], [7.088, 7.819, 8.557], [6.792, 6.127, 3.392], [1.223, 3.427, 6.958], [9.277, 8.448, 3.312], [2.112, 10.802, 0.105], [1.694, 0.58, 0.465], [1.14, 3.848, 1.583], [5.58, 9.79, 8.757], [11.399, 12.295, 7.704], [4.527, 2.674, 7.689], [2.322, 0.543, 8.399], [6.409, 8.852, 1.183], [10.138, 3.258, 11.59], [9.462, 7.222, 7.639], [7.307, 10.315, 11.716], [13.125, 4.1, 4.577]], "S": [[6.317, 11.453, 10.067], [7.036, 6.553, 10.421], [10.929, 6.929, 3.298], [5.81, 8.976, 12.673], [2.959, 0.056, 6.289], [13.549, 5.301, 2.742], [3.983, 7.952, 4.486], [4.298, 5.957, 12.51], [0.48, 10.652, 12.212], [11.165, 4.947, 12.636], [7.517, 7.906, 4.574], [4.304, 2.326, 12.752], [8.387, 0.374, 9.535], [6.835, 13.517, 12.833], [1.493, 12.307, 1.618], [3.153, 4.428, 7.5], [10.298, 1.247, 12.574], [1.039, 0.657, 11.959], [11.07, 3.273, 4.323], [9.631, 6.263, 13.026], [0.592, 1.963, 8.537], [4.056, 1.423, 9.465], [3.28, 4.271, 2.03], [1.051, 2.534, 4.912], [9.239, 9.399, 11.039], [9.673, 10.877, 7.611], [8.027, 11.873, 13.204], [2.411, 8.776, 7.738], [0.346, 1.775, 1.8], [3.511, 9.108, 9.436], [11.38, 7.812, 6.519], [8.359, 4.767, 2.602], [5.555, 6.732, 7.314], [3.872, 1.139, 0.714], [13.387, 5.076, 6.579], [2.481, 10.854, 4.473], [8.642, 8.94, 1.22], [1.125, 4.246, 13.043], [4.394, 1.452, 5.802], [7.904, 3.324, 11.52], [12.839, 11.154, 6.467], [11.831, 12.937, 9.787], [5.596, 6.818, 1.648], [5.361, 10.7, 6.706], [3.62, 11.693, 12.358], [10.187, 10.372, 4.017], [11.08, 3.056, 9.569], [5.512, 10.537, 2.36], [10.467, 6.372, 9.491], [9.003, 5.219, 6.372], [2.54, 8.869, 1.146], [5.574, 4.672, 4.598], [10.797, 0.633, 6.902], [1.775, 12.146, 9.072], [6.633, 3.312, 7.932]]}}, "structure_relaxed_by_dft": {"cubic_cell_side_angstrom": 13.646, "positions_angstrom": {"Ge": [[10.606, 10.191, 5.892], [3.65, 9.564, 2.957], [9.259, 7.146, 11.015], [6.861, 4.98, 6.459], [8.107, 1.16, 11.998], [1.624, 12.287, 11.494], [3.625, 4.186, 13.287], [3.792, 9.577, 5.899], [9.967, 1.135, 9.182], [9.996, 5.212, 4.035], [7.238, 7.75, 8.585], [6.814, 6.124, 3.316], [1.274, 3.268, 6.818], [9.273, 8.44, 3.187], [1.881, 10.825, 0.259], [1.541, 0.573, 0.647], [1.276, 3.929, 1.451], [5.768, 9.745, 8.738], [10.749, 12.575, 7.549], [4.692, 2.544, 7.66], [2.31, 0.652, 8.617], [6.436, 8.664, 1.045], [10.085, 3.153, 11.854], [9.602, 7.31, 7.71], [7.364, 10.289, 11.757], [13.323, 4.14, 4.473]], "S": [[6.337, 11.382, 10.1], [7.328, 6.334, 10.289], [11.027, 7.047, 3.377], [5.93, 8.768, 12.526], [2.803, 0.321, 6.418], [0.175, 5.417, 2.74], [3.943, 7.904, 4.412], [4.766, 5.493, 12.148], [0.344, 10.618, 12.284], [11.307, 4.876, 12.61], [7.556, 7.907, 4.475], [4.292, 1.998, 12.94], [7.898, 0.653, 9.835], [6.764, 13.427, 13.143], [1.154, 12.309, 1.763], [3.294, 4.188, 7.119], [10.273, 1.04, 12.602], [0.913, 0.639, 12.141], [11.2, 3.399, 4.187], [9.84, 6.244, 13.014], [0.546, 2.02, 8.521], [4.073, 1.576, 9.585], [3.408, 4.203, 1.933], [0.95, 2.352, 4.809], [9.277, 9.397, 10.97], [9.116, 11.032, 7.292], [8.07, 11.831, 13.26], [2.802, 8.495, 7.604], [0.169, 1.983, 1.716], [3.665, 9.213, 9.32], [11.301, 8.198, 6.578], [8.459, 4.82, 2.526], [5.826, 6.786, 7.167], [3.709, 0.982, 0.962], [13.596, 5.066, 6.492], [2.92, 11.066, 4.448], [8.672, 8.709, 1.06], [1.352, 4.345, 12.947], [4.785, 0.83, 6.231], [7.896, 3.385, 12.23], [12.261, 11.656, 6.205], [11.292, 13.019, 9.645], [5.571, 6.673, 1.575], [5.63, 10.573, 6.677], [3.479, 11.655, 12.578], [10.06, 10.42, 3.744], [10.692, 3.141, 9.693], [5.588, 10.387, 2.184], [10.801, 6.633, 9.477], [9.174, 5.262, 6.362], [2.285, 8.913, 1.318], [5.76, 4.616, 4.578], [9.985, 0.93, 6.961], [1.726, 12.26, 9.281], [6.796, 3.274, 7.869]]}}, "run_times": ["a learned potential's quench at 0.5 K/ps in LAMMPS, 4 melts to a run, 4 runs (400 atoms): 4,711 to 4,988 s each on 4 vCPUs (Intel Xeon).", "a learned potential's quench of 6 small cells in LAMMPS (81 atoms): 354 s on 4 vCPUs (AMD EPYC).", "r²SCAN-D3 relaxation, 6 runs (79 to 81 atoms): 91 to 271 s each on 16 vCPUs (AMD EPYC).", "r²SCAN-D3 single point, 6 runs (79 to 81 atoms): 7 to 11 s each on 16 vCPUs (AMD EPYC, Intel Xeon).", "HSE06 single point, 6 runs (79 to 81 atoms): 18 to 64 s each on 16 vCPUs (AMD EPYC, Intel Xeon)."]}